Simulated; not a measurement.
{"series": "F at the grain boundaries of Mo (bcc)", "what_changes": "the boundary", "about": "These values are gathered from the members' own records, and the series may have further members that aren't given here. A pair of members is compared in the methods that have both. The methods disagree on it if two put it in opposite orders, each by more than any stated margin, and it's otherwise too close to tell if one is within that margin. Signs are counted likewise. A percentage is null where the mean size is within the margin. Agreement between methods doesn't show that they're right.", "quantities": [{"quantity": "segregation energy, in eV: the guest's lowest form at the boundary less its lowest in the bulk, so negative where it's bound", "methods_and_checks": ["r²SCAN relaxations, from a learned potential's search, with the other methods as single points on those structures, scaled to their own lattices. They're at 0 K, with one guest in a small periodic cell. In our tests on 14 cases in metals, twice the area moved the lowest segregation energy by 0.04 eV on average (6% of the mean size, and at most 0.20 eV), and the change in the work of separation by 0.05 eV on average (5% of the mean size, and at most 0.39 eV). Harder searches on other potentials found a form over 0.05 eV lower, in the bulk or at the boundary, in none of 40 random cases, and on the faces in 1 of 40. This sort missed its lab check, of segregation energies in metals. Differences between guests' enthalpies in one metal were off by 0.43 eV, or 139% of their measured size. The median of three of our higher-energy boundaries stood for a polycrystal. Ours is the lowest site's energy at 0 K, while a measurement is made hot, and averages over many sites."], "members": [{"member": "Σ3 (112)[1-10] symmetric tilt boundary", "r²SCAN": -0.98, "PBEsol": -0.82, "RPBE": -0.67}, {"member": "Σ3 (110) twist boundary", "note": "In RPBE, at the boundary, there's no value. Another form or spin state lies over 0.05 eV below r²SCAN's lowest there, in that method.", "r²SCAN": -0.83, "PBEsol": -0.68}, {"member": "Σ5 (310)[001] symmetric tilt boundary", "r²SCAN": -2.37, "PBEsol": -2.3, "RPBE": -2.11}, {"member": "Σ13 (431)[-111] symmetric tilt boundary", "r²SCAN": -2.42, "PBEsol": -2.28, "RPBE": -2.11}, {"member": "Σ11 (332)[1-10] symmetric tilt boundary", "r²SCAN": -2.44, "PBEsol": -2.29, "RPBE": -2.09}, {"member": "Σ13 (510)[001] symmetric tilt boundary", "r²SCAN": -2.95, "PBEsol": -2.81, "RPBE": -2.7}, {"member": "Σ7 (321)[-111] symmetric tilt boundary", "r²SCAN": -2.7, "PBEsol": -2.57, "RPBE": -2.4}, {"member": "Σ3 (111)[1-10] symmetric tilt boundary", "r²SCAN": -2.43, "PBEsol": -2.26, "RPBE": -2.07}, {"member": "Σ11 (113)[1-10] symmetric tilt boundary", "r²SCAN": -2.75, "PBEsol": -2.6, "RPBE": -2.47}, {"member": "Σ17 (530)[001] symmetric tilt boundary", "r²SCAN": -2.38, "PBEsol": -2.21, "RPBE": -2.07}, {"member": "Σ9 (114)[1-10] symmetric tilt boundary", "r²SCAN": -2.78, "PBEsol": -2.66, "RPBE": -2.52}, {"member": "Σ19 (116)[1-10] symmetric tilt boundary", "r²SCAN": -3.15, "PBEsol": -3.07, "RPBE": -2.9}, {"member": "Σ5 (210)[001] symmetric tilt boundary", "r²SCAN": -2.69, "PBEsol": -2.51, "RPBE": -2.45}, {"member": "Σ9 (221)[1-10] symmetric tilt boundary", "r²SCAN": -2.94, "PBEsol": -2.8, "RPBE": -2.63}, {"member": "Σ5 (001) twist boundary", "r²SCAN": -2.46, "PBEsol": -2.27, "RPBE": -2.15}], "agreement": {"margin": 0.05, "all methods": {"on_each_member's_sign": {"agree": 15, "disagree": 0}, "on_each_pair's_order": {"agree": 86, "disagree": 0, "too_close_to_tell": 19}}, "PBEsol against r²SCAN": {"on_each_member's_sign": {"agree": 15, "disagree": 0}, "on_each_pair's_order": {"agree": 88, "disagree": 0, "too_close_to_tell": 17}, "mean_difference": 0.143, "mean_absolute_difference_as_percent_of_the_mean_size": 5.9, "mean_absolute_difference_in_changes_between_members_as_percent_of_their_mean_size": 5.7}, "RPBE against r²SCAN": {"on_each_member's_sign": {"agree": 14, "disagree": 0}, "on_each_pair's_order": {"agree": 72, "disagree": 0, "too_close_to_tell": 19}, "mean_difference": 0.293, "mean_absolute_difference_as_percent_of_the_mean_size": 11.6, "mean_absolute_difference_in_changes_between_members_as_percent_of_their_mean_size": 8.7}}}, {"quantity": "change in the ideal work of separation, in eV for each guest, when the boundary is parted into two free faces, with the guest in its lowest form on or just under either face", "methods_and_checks": ["r²SCAN relaxations, from a learned potential's search, with the other methods as single points on those structures, scaled to their own lattices. They're at 0 K, with one guest in a small periodic cell. In our tests on 14 cases in metals, twice the area moved the lowest segregation energy by 0.04 eV on average (6% of the mean size, and at most 0.20 eV), and the change in the work of separation by 0.05 eV on average (5% of the mean size, and at most 0.39 eV). Harder searches on other potentials found a form over 0.05 eV lower, in the bulk or at the boundary, in none of 40 random cases, and on the faces in 1 of 40. This sort passed its lab check, of the sign of a guest's effect on cohesion in metals. Most of those measurements are loose, and the size of the change is unchecked."], "members": [{"member": "Σ3 (112)[1-10] symmetric tilt boundary", "r²SCAN": -4.97, "PBEsol": -5.06, "RPBE": -5.14}, {"member": "Σ3 (110) twist boundary", "note": "In RPBE, at the boundary, there's no value. Another form or spin state lies over 0.05 eV below r²SCAN's lowest there, in that method.", "r²SCAN": -4.44, "PBEsol": -4.55}, {"member": "Σ5 (310)[001] symmetric tilt boundary", "r²SCAN": -3.34, "PBEsol": -3.39, "RPBE": -3.65}, {"member": "Σ13 (431)[-111] symmetric tilt boundary", "r²SCAN": -3.56, "PBEsol": -3.63, "RPBE": -3.73}, {"member": "Σ11 (332)[1-10] symmetric tilt boundary", "r²SCAN": -3.3, "PBEsol": -3.4, "RPBE": -3.54}, {"member": "Σ13 (510)[001] symmetric tilt boundary", "r²SCAN": -2.81, "PBEsol": -2.88, "RPBE": -2.94}, {"member": "Σ7 (321)[-111] symmetric tilt boundary", "r²SCAN": -3.27, "PBEsol": -3.32, "RPBE": -3.43}, {"member": "Σ3 (111)[1-10] symmetric tilt boundary", "r²SCAN": -3.03, "PBEsol": -3.21, "RPBE": -3.45}, {"member": "Σ11 (113)[1-10] symmetric tilt boundary", "r²SCAN": -3.24, "PBEsol": -3.31, "RPBE": -3.37}, {"member": "Σ17 (530)[001] symmetric tilt boundary", "r²SCAN": -3.27, "PBEsol": -3.39, "RPBE": -3.49}, {"member": "Σ9 (114)[1-10] symmetric tilt boundary", "r²SCAN": -3.02, "PBEsol": -3.06, "RPBE": -3.16}, {"member": "Σ19 (116)[1-10] symmetric tilt boundary", "r²SCAN": -2.57, "PBEsol": -2.58, "RPBE": -2.69}, {"member": "Σ5 (210)[001] symmetric tilt boundary", "r²SCAN": -3.27, "PBEsol": -3.29, "RPBE": -3.38}, {"member": "Σ9 (221)[1-10] symmetric tilt boundary", "r²SCAN": -2.94, "PBEsol": -3.05, "RPBE": -3.15}, {"member": "Σ5 (001) twist boundary", "note": "The host's moves on the faces count from a stored cell, which moves by up to 0.5 Å with no guest.", "r²SCAN": -3.18, "PBEsol": -3.3, "RPBE": -3.4}], "agreement": {"margin": 0.05, "all methods": {"on_each_member's_sign": {"agree": 15, "disagree": 0}, "on_each_pair's_order": {"agree": 84, "disagree": 2, "too_close_to_tell": 19}}, "PBEsol against r²SCAN": {"on_each_member's_sign": {"agree": 15, "disagree": 0}, "on_each_pair's_order": {"agree": 89, "disagree": 0, "too_close_to_tell": 16}, "mean_difference": -0.0807, "mean_absolute_difference_as_percent_of_the_mean_size": 2.4, "mean_absolute_difference_in_changes_between_members_as_percent_of_their_mean_size": 8.4}, "RPBE against r²SCAN": {"on_each_member's_sign": {"agree": 14, "disagree": 0}, "on_each_pair's_order": {"agree": 71, "disagree": 2, "too_close_to_tell": 18}, "mean_difference": -0.196, "mean_absolute_difference_as_percent_of_the_mean_size": 6.0, "mean_absolute_difference_in_changes_between_members_as_percent_of_their_mean_size": 17.8}}}]}